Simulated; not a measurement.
{"property": "nucleation of a metal on a surface: a small cluster", "metal": "Pt", "atoms": 2, "substrate": "Ru(0001), with a full layer of H in fcc hollows", "series": ["Pt clusters on Ru(0001), with a full layer of H in fcc hollows, by the number of atoms", "Clusters of 2 atoms on Ru(0001), with a full layer of H in fcc hollows, by the metal", "Clusters of 2 Pt atoms, by the substrate"], "slab": "The slab was cut from the bulk crystal, with 4 atomic layers. The lowest 2 are held at the bulk's places. Its cell has 80 atoms.", "method": "Plane-wave PAW DFT, with a dipole correction, a 3×3 k-mesh and 0.15 eV of Gaussian smearing, from which the energies are extrapolated to none. r²SCAN+rVV10 (cutoff 570 eV) chose the structures. RPBE (510 eV) and PBEsol (510 eV) relaxed those again wherever they give a value, with no wider search. All are on r²SCAN+rVV10's lattice. In the DFT code each final energy had a search for lower electronic states with collinear spins, which doesn't try every magnetic order. There is no spin–orbit, zero-point or thermal term, and no vibrations were calculated. The free atom is in each method's lowest state, which needn't be the real atom's.", "search": "The learned potentials PET-MAD-S v1.6.0 and PET-OMat-S v1.0.0 (with D3) and a third one relaxed 430 random, grown and altered starts, and any that split or came within 4.3 Å of its periodic image was dropped. r²SCAN+rVV10 at 450 eV on a 2×2 k-mesh shifted off Γ began to relax 8 of their low structures, and went on with 1, of which 1 had the full settings. A potential also chose some of the relaxations' steps, but every structure here ends on DFT's own forces (at most 0.06 eV/Å, or 0.08 in the other relaxed methods).", "definitions": "On the learned potentials most of this metal's clusters break bonds of this surface, so flat and heaped ones aren't compared. The energies are of the lowest structure that was met by relaxing clusters onto the surface, and include any reaction, so the binding against free atoms is only a lower bound. A positive binding is a gain.", "known_errors": "This method missed our own marks against measurements. In r²SCAN+rVV10, dimers' binding on metals had a median error of 47% (0.09 eV; always guessing the measured median gives 34%), too strong in 6 of 14, with the right sign in 10 of 11 changes over 0.1 eV. Lone atoms' binding, nearly all on metals, had a median error of 26% (0.53 eV; always guessing the measured median gives 15%), too strong in 21 of 26, with the right sign in 48 of 62 changes over 0.1 eV. Whether the flat cluster of six is the lower gave the observed wetting in 50 of 59 pairs, and wrongly said 'wets' in 9 and 'does not wet' in 0, while guessing that metals alone are wetted gets 50. No nitride, silica or passivated face was among these. A search of twice the effort from another seed, on 5 random pairs of this sort, ended over 0.1 eV lower for 3 of 10 structures and as much higher for 1 (by at most 0.6 eV, or 4% of that one's binding against free atoms).", "doubts": ["Some of these results are doubtful; see the notes after them."], "energies_eV": {"binding per atom, against lone adatoms": {"r²SCAN+rVV10": 0.67, "RPBE": 0.59, "PBEsol": 0.71}, "energy per atom over the bulk metal": {"r²SCAN+rVV10": 0.78, "RPBE": 0.49, "PBEsol": 0.87}, "binding per atom, against free atoms": {"r²SCAN+rVV10": 5.33, "RPBE": 4.34, "PBEsol": 5.54}}, "agreement_on_the_sign": {"binding per atom, against lone adatoms": "all 3 methods agree"}, "structures_in_r²SCAN+rVV10": {"surface_cell_ang": [[10.79, 0.0], [-5.39, 9.34]], "lowest": {"shape": "a line", "distances_between_neighbours_ang": [2.68], "each_atom's_nearest_in_the_slab_ang": ["H 1.66, H 1.76, Ru 2.61, Ru 2.63, Ru 2.72", "H 1.56, H 1.64, H 1.73, Ru 2.63, Ru 2.73, Ru 2.84"], "heights_over_the_clean_slab's_highest_atom_but_H_ang": [2.15, 2.21], "slab_bonds_parted": {"H–Ru": 9}, "largest_move_of_a_slab_atom_but_H_ang": 0.05, "bader_charge_e": -0.14, "atoms'_Hirshfeld_moments_muB": [0.0, 0.0], "moment_of_the_cell_muB": 0.0, "work_function_eV": 5.03, "binding_within_the_cluster_lifted_off_and_frozen_eV": 2.75, "binding_of_that_frozen_cluster_to_the_slab_eV": 7.91, "distance_to_its_periodic_image_ang": 8.1, "atoms_from_its_middle_ang": ["Pt -0.62 1.19 -0.03", "Pt 0.62 -1.19 0.03"], "nearest_slab_atoms_ang": ["H 0.18 -2.21 1.12", "H 1.60 -2.45 -0.38", "H -0.97 2.77 -0.39", "H -0.51 -0.26 0.95", "H 2.06 -0.17 -1.09", "Ru -1.90 0.57 -2.22", "Ru -0.56 -1.80 -2.24", "Ru 0.77 0.58 -2.18", "Ru -0.57 2.85 -2.18", "Ru 2.12 -1.82 -2.17", "H -1.93 -2.55 -1.15", "H -3.23 -0.22 -1.17"]}}, "lone_adatom": {"binding_against_the_free_atom_eV": {"r²SCAN+rVV10": 4.67, "RPBE": 3.76, "PBEsol": 4.83}, "in_r²SCAN+rVV10": {"each_atom's_nearest_in_the_slab_ang": ["H 1.58, Ru 2.53, Ru 2.59, Ru 2.89"], "heights_over_the_clean_slab's_highest_atom_but_H_ang": [2.12], "slab_bonds_parted": {"H–Ru": 3}, "largest_move_of_a_slab_atom_but_H_ang": 0.12, "bader_charge_e": -0.11, "atoms'_Hirshfeld_moments_muB": [0.0], "moment_of_the_cell_muB": 0.0, "work_function_eV": 5.03}}, "free_atom's_unpaired_electrons": {"r²SCAN+rVV10": 2.0, "RPBE": 2.0, "PBEsol": 2.0}, "bulk_metal_cohesive_energy_eV": {"r²SCAN+rVV10": 6.11, "RPBE": 4.83, "PBEsol": 6.41}, "clean_slab_in_r²SCAN+rVV10": {"work_function_eV": 5.06}, "notes_on_the_results": {"doubts": ["On the learned potentials, bonds of the slab parted under 100% of the clusters of four that were let down on it. Such structures are many, so a lower one may well have been missed, for the lone adatom too.", "The program questioned the state or energy of the free atom in PBEsol (fractionally_occupied_shell)."]}, "run_times": ["relaxations with a learned potential, and not DFT, 3 runs (81 to 82 atoms): 4 to 8 s each on one shared H100.", "search for a cluster's structures on the learned potential PET-MAD-S v1.6.0, 2 runs (81 to 82 atoms): 268 to 591 s each on 8 vCPUs (AMD EPYC, Intel Xeon).", "search for a cluster's structures on the learned potential PET-OMat-S v1.0.0, 2 runs (81 to 82 atoms): 227 to 685 s each on 8 vCPUs (AMD EPYC).", "r²SCAN+rVV10 points of a first look at a cluster, in the DFT code, 9 runs (81 to 82 atoms): 98 to 458 s each on 8 vCPUs (AMD EPYC 9755, Intel Xeon).", "r²SCAN+rVV10 points of a first look at a cluster (first steps chosen on PET-MAD-S v1.6.0, corrected to them), in the DFT code, 7 runs (81 to 82 atoms): 113 to 266 s each on 8 vCPUs (AMD EPYC, AMD EPYC 9755, Intel Xeon).", "r²SCAN+rVV10 points of a first look at a cluster (first steps chosen on PET-OMat-S v1.0.0, corrected to them), in the DFT code, 8 runs (81 to 82 atoms): 137 to 480 s each on 8 vCPUs (AMD EPYC, AMD EPYC 9755, Intel Xeon).", "r²SCAN+rVV10 points that relax a cluster, with the search for lower states, in the DFT code, 3 runs (81 to 82 atoms): 1,202 to 2,116 s each on 16 vCPUs (AMD EPYC, Intel Xeon).", "RPBE points that relax a cluster, with the search for lower states, in the DFT code, 3 runs (81 to 82 atoms): 426 to 802 s each on 16 vCPUs (AMD EPYC, AMD EPYC 9755, Intel Xeon).", "PBEsol points that relax a cluster, with the search for lower states, in the DFT code, 3 runs (81 to 82 atoms): 386 to 538 s each on 16 vCPUs (AMD EPYC, Intel Xeon).", "r²SCAN+rVV10 single points of a cluster lifted off its slab, with the search for lower states, in the DFT code (2 atoms): 182 s on 8 vCPUs (AMD EPYC 9755).", "r²SCAN+rVV10 relaxation of a clean slab (80 atoms): 507 s on 16 vCPUs (AMD EPYC).", "test of whether clusters break a slab's bonds, on the learned potential PET-MAD-S v1.6.0 (84 atoms): 288 s on 4 vCPUs (AMD EPYC).", "test of whether clusters break a slab's bonds, on the learned potential PET-OMat-S v1.0.0 (84 atoms): 216 s on 4 vCPUs (AMD EPYC).", "drawing of a cluster's random starts, 5 runs (81 to 83 atoms): 3 to 5 s each on 4 vCPUs (Intel Xeon).", "r²SCAN+rVV10 points that relax a cluster (first steps chosen on PET-OMat-S v1.0.0, corrected to them), in the DFT code, 2 runs (81 atoms): 134 to 331 s each on 8 vCPUs (AMD EPYC, Intel Xeon).", "r²SCAN+rVV10 points that relax a cluster (first steps chosen on PET-MAD-S v1.6.0, corrected to them), in the DFT code, 2 runs (81 atoms): 131 to 177 s each on 8 vCPUs (AMD EPYC, AMD EPYC 9755).", "r²SCAN+rVV10 points that relax a cluster, with the search for lower states (first steps chosen on PET-OMat-S v1.0.0, corrected to them), in the DFT code, 2 runs (81 atoms): 1,713 to 1,966 s each on 16 vCPUs (Intel Xeon).", "RPBE relaxation of a clean slab, 2 runs (80 atoms): 26 to 483 s each on 16 vCPUs (AMD EPYC).", "PBEsol relaxation of a clean slab, 2 runs (80 atoms): 29 to 568 s each on 16 vCPUs (AMD EPYC).", "r²SCAN+rVV10 single point of a clean slab, with the search for lower states, in the DFT code (80 atoms): 926 s on 16 vCPUs (AMD EPYC).", "r²SCAN+rVV10 states of a free atom in the DFT code (1 atoms): 323 s on 8 vCPUs (AMD EPYC).", "r²SCAN+rVV10 relaxation of a bulk metal in the DFT code (1 atoms): 10 s on 8 vCPUs (AMD EPYC).", "RPBE single point of a clean slab, with the search for lower states, in the DFT code (80 atoms): 256 s on 16 vCPUs (AMD EPYC).", "RPBE states of a free atom in the DFT code (1 atoms): 31 s on 8 vCPUs (AMD EPYC).", "RPBE relaxation of a bulk metal in the DFT code (1 atoms): 9 s on 8 vCPUs (AMD EPYC).", "PBEsol single point of a clean slab, with the search for lower states, in the DFT code (80 atoms): 253 s on 16 vCPUs (AMD EPYC).", "PBEsol states of a free atom in the DFT code (1 atoms): 22 s on 8 vCPUs (AMD EPYC).", "PBEsol relaxation of a bulk metal in the DFT code (1 atoms): 7 s on 8 vCPUs (AMD EPYC)."]}